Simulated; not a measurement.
{"series": "Local modes of F_O–Ti_Hf in hafnon, HfSiO₄, by charge", "what_changes": "the charge", "about": "These values are gathered from the members' own records, and the series may have further members that aren't given here. A pair of members is compared in the methods that have both. The methods disagree on it if two put it in opposite orders, each by more than any stated margin, and it's otherwise too close to tell if one is within that margin. Signs are counted likewise. A percentage is null where the mean size is within the margin. Agreement between methods doesn't show that they're right.", "quantities": [{"quantity": "the harmonic wavenumber of the highest local vibrational mode of the defect's light atoms and their neighbours, in cm⁻¹", "methods_and_checks": ["Plane-wave PAW DFT in VASP, by finite displacements, in cells of 64 to 224 sites. Each method relaxes the defect itself, on one fixed lattice. A mode counts as local only outside the host's phonon bands, so a defect with none may still vibrate faster than one whose mode lies in a gap between them. Another method's value is for the mode that is highest in r²SCAN, though it may not be that method's own highest. It's r²SCAN's value times their ratio, which may be from a smaller cell or fewer k-points. A small v is a vacancy. For modes of heavier atoms, r²SCAN passed a check against 45 measured lines in semiconductors, with none in an oxide. It found no mode for one. Its harmonic values of the rest were 2.0% off on average and 9% at worst, and its changes between defects in one host were 8% off, with the right sign in 269 of the 270 that were over 3%. HSE06 was about 2% off, and PBEsol and RPBE 3 to 4% too low."], "members": [{"member": "-1", "note": "In r²SCAN it lies in the gap between the host's phonon bands, from 681 to 877 cm⁻¹. The light atom with the largest share is F (54%), which is nearest to Si at 1.64 Å and Hf at 2.22 Å.", "r²SCAN": 757.0, "HSE06": 760.0, "PBEsol": 736.0, "RPBE": 745.0}, {"member": "0", "note": "In r²SCAN it lies in the gap between the host's phonon bands, from 681 to 877 cm⁻¹. The light atom with the largest share is F (55%), which is nearest to Si at 1.64 Å and Hf at 2.22 Å.", "r²SCAN": 755.0, "HSE06": 757.0, "PBEsol": 740.0, "RPBE": 748.0}, {"member": "+1", "note": "In r²SCAN it lies in the gap between the host's phonon bands, from 681 to 877 cm⁻¹. The light atom with the largest share is F (53%), which is nearest to Si at 1.65 Å and Hf at 2.22 Å.", "r²SCAN": 741.0, "HSE06": 747.0, "PBEsol": 724.0, "RPBE": 731.0}], "agreement": {"margin": 10.0, "all methods": {"on_each_member's_sign": {"agree": 3, "disagree": 0}, "on_each_pair's_order": {"agree": 1, "disagree": 0, "too_close_to_tell": 2}}, "HSE06 against r²SCAN": {"on_each_member's_sign": {"agree": 3, "disagree": 0}, "on_each_pair's_order": {"agree": 1, "disagree": 0, "too_close_to_tell": 2}, "mean_difference": 3.67, "mean_absolute_difference_as_percent_of_the_mean_size": 0.5, "mean_absolute_difference_in_changes_between_members_as_percent_of_their_mean_size": 25.0}, "PBEsol against r²SCAN": {"on_each_member's_sign": {"agree": 3, "disagree": 0}, "on_each_pair's_order": {"agree": 2, "disagree": 0, "too_close_to_tell": 1}, "mean_difference": -17.7, "mean_absolute_difference_as_percent_of_the_mean_size": 2.4, "mean_absolute_difference_in_changes_between_members_as_percent_of_their_mean_size": 37.5}, "RPBE against r²SCAN": {"on_each_member's_sign": {"agree": 3, "disagree": 0}, "on_each_pair's_order": {"agree": 2, "disagree": 0, "too_close_to_tell": 1}, "mean_difference": -9.67, "mean_absolute_difference_as_percent_of_the_mean_size": 1.3, "mean_absolute_difference_in_changes_between_members_as_percent_of_their_mean_size": 31.3}}}]}